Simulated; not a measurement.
{"series": "Clusters of 6 atoms on bare rutile TiO₂(110)", "what_changes": "the metal", "about": "These values are gathered from the members' own records, and the series may have further members that aren't given here. A pair of members is compared in the methods that have both. The methods disagree on it if two put it in opposite orders, each by more than any stated margin, and it's otherwise too close to tell if one is within that margin. Signs are counted likewise. A percentage is null where the mean size is within the margin. Agreement between methods doesn't show that they're right.", "quantities": [{"quantity": "heaped less flat, for the whole cluster (positive if flat is lower), in eV", "methods_and_checks": ["Slab DFT in our DFT code, on the lowest flat and heaped clusters that a search with learned potentials and DFT found. Each semilocal method relaxed those, and any hybrid's or VASP's values are single points. A positive binding is a gain. One that breaks or much stretches a bond of the slab counts as reacted, and is used only where no other was found, or where most clusters react. A cluster is heaped if an atom sits on top of others, or stands over 1.2 Å above one and clearly further from the slab, so an upright one counts. Any other is called flat, and can be tilted, puckered or even three-dimensional. Either may be a saddle. This method missed our own marks against measurements. In r²SCAN+rVV10, dimers' binding on metals had a median error of 47% (0.09 eV; always guessing the measured median gives 34%), too strong in 6 of 14, with the right sign in 10 of 11 changes over 0.1 eV. Lone atoms' binding, nearly all on metals, had a median error of 26% (0.53 eV; always guessing the measured median gives 15%), too strong in 21 of 26, with the right sign in 48 of 62 changes over 0.1 eV. Whether the flat cluster of six is the lower gave the observed wetting in 50 of 59 pairs, and wrongly said 'wets' in 9 and 'does not wet' in 0, while guessing that metals alone are wetted gets 50. No nitride, silica or passivated face was among these. The search can miss a form's lowest cluster, and the slab, its mesh or a sheet's cell can be too small. A search of twice the effort from another seed, on 25 random pairs whose surface mostly stays intact, ended over 0.1 eV lower for 8 of 129 structures and as much higher for 1 (by at most 1.2 eV, or 11% of that one's binding against free atoms). It found 6 forms that the first hadn't, and missed 3. With a denser mesh (and a metal one layer thicker) or a wider sheet, the binding per atom of 12 clusters of four against free atoms moved by at most 0.09 eV (2%). Heaped less flat moved by at most 0.11 eV (10% of its mean size), but for one case whose new search missed the lowest heap, by 2.0 eV."], "members": [{"member": "Ag", "note": "Its own record lists doubts.", "r²SCAN+rVV10": -0.16, "PBEsol": -0.42, "rev-vdW-DF2": -0.27, "HSE06+D3(BJ)": -0.32}, {"member": "Au", "r²SCAN+rVV10": -0.11, "PBEsol": -0.32, "rev-vdW-DF2": -0.26, "HSE06+D3(BJ)": -0.13}, {"member": "Bi", "note": "Its flat form's atoms differ in height by 1.0 Å, so that form isn't a level layer. Its own record lists doubts.", "r²SCAN+rVV10": -1.19, "PBEsol": -1.54, "rev-vdW-DF2": -1.35, "HSE06+D3(BJ)": -0.77}, {"member": "Co", "note": "Its own record lists doubts.", "r²SCAN+rVV10": 0.04, "PBEsol": -0.68, "rev-vdW-DF2": -0.71, "HSE06+D3(BJ)": 0.6}, {"member": "Cu", "note": "Its own record lists doubts.", "r²SCAN+rVV10": -0.05, "PBEsol": -0.03, "rev-vdW-DF2": -0.18, "HSE06+D3(BJ)": -0.22}, {"member": "Fe", "note": "Its flat form's atoms differ in height by 0.9 Å, so that form isn't a level layer. Its own record lists doubts.", "r²SCAN+rVV10": -0.3, "PBEsol": -0.33, "rev-vdW-DF2": -0.32, "HSE06+D3(BJ)": -0.02}, {"member": "In", "note": "Its flat form's atoms differ in height by 0.9 Å, so that form isn't a level layer. Its own record lists doubts.", "r²SCAN+rVV10": 0.32, "PBEsol": -0.04, "HSE06+D3(BJ)": 0.17}, {"member": "Ir", "note": "Its own record lists doubts.", "r²SCAN+rVV10": -0.66, "PBEsol": -0.61, "rev-vdW-DF2": -0.55, "HSE06+D3(BJ)": -0.64}, {"member": "Mg", "note": "Its own record lists doubts.", "r²SCAN+rVV10": 0.2, "PBEsol": 0.06, "rev-vdW-DF2": 0.17, "HSE06+D3(BJ)": -0.06}, {"member": "Mo", "note": "Its own record lists doubts.", "r²SCAN+rVV10": -1.3, "PBEsol": -1.32, "rev-vdW-DF2": -1.44, "HSE06+D3(BJ)": -1.03}, {"member": "Nb", "note": "A reacted structure lies 0.8 eV lower in r²SCAN+rVV10. Its own record lists doubts.", "r²SCAN+rVV10": -0.22, "HSE06+D3(BJ)": -0.24}, {"member": "Ni", "note": "Its own record lists doubts.", "r²SCAN+rVV10": -0.46, "PBEsol": -0.26, "rev-vdW-DF2": -0.37, "HSE06+D3(BJ)": -0.56}, {"member": "Pd", "note": "Its own record lists doubts.", "r²SCAN+rVV10": -0.59, "PBEsol": -0.72, "rev-vdW-DF2": -0.63, "HSE06+D3(BJ)": -0.82}, {"member": "Pt", "note": "Its own record lists doubts.", "r²SCAN+rVV10": -0.04, "PBEsol": 0.03, "rev-vdW-DF2": -0.03, "HSE06+D3(BJ)": -0.62}, {"member": "Re", "note": "Its own record lists doubts.", "r²SCAN+rVV10": -2.08, "HSE06+D3(BJ)": -1.81}, {"member": "Rh", "note": "Its own record lists doubts.", "r²SCAN+rVV10": -1.01, "PBEsol": -1.41, "rev-vdW-DF2": -1.57, "HSE06+D3(BJ)": -0.44}, {"member": "Ru", "note": "Its flat form's atoms differ in height by 0.9 Å, so that form isn't a level layer. Its own record lists doubts.", "r²SCAN+rVV10": -2.31, "PBEsol": -2.46, "rev-vdW-DF2": -2.61, "HSE06+D3(BJ)": -1.55}, {"member": "Sb", "note": "Its own record lists doubts.", "r²SCAN+rVV10": -0.91, "PBEsol": -1.05, "rev-vdW-DF2": -0.96, "HSE06+D3(BJ)": -0.76}, {"member": "Ta", "note": "A reacted structure lies 0.5 eV lower in r²SCAN+rVV10. Its own record lists doubts.", "r²SCAN+rVV10": -1.98, "HSE06+D3(BJ)": -2.22}, {"member": "Ti", "note": "Its flat form's atoms differ in height by 1.4 Å, so that form isn't a level layer. A reacted structure lies 2.4 eV lower in r²SCAN+rVV10. Its own record lists doubts.", "r²SCAN+rVV10": -0.03, "rev-vdW-DF2": -0.13, "HSE06+D3(BJ)": -0.07}, {"member": "W", "note": "Its flat form's atoms differ in height by 1.1 Å, so that form isn't a level layer. Its own record lists doubts.", "r²SCAN+rVV10": -2.29, "PBEsol": -2.29, "rev-vdW-DF2": -2.28, "HSE06+D3(BJ)": -2.0}, {"member": "Zn", "note": "Its flat form's atoms differ in height by 1.2 Å, so that form isn't a level layer. Its own record lists doubts.", "r²SCAN+rVV10": 0.11, "PBEsol": -0.01, "rev-vdW-DF2": -0.11, "HSE06+D3(BJ)": 0.1}], "agreement": {"margin": 0.05, "all methods": {"on_each_member's_sign": {"agree": 14, "disagree": 3, "too_close_to_tell": 5}, "on_each_pair's_order": {"agree": 170, "disagree": 47, "too_close_to_tell": 14}}, "HSE06+D3(BJ) against r²SCAN+rVV10": {"on_each_member's_sign": {"agree": 16, "disagree": 1, "too_close_to_tell": 5}, "on_each_pair's_order": {"agree": 193, "disagree": 26, "too_close_to_tell": 12}, "mean_difference": 0.0732, "mean_absolute_difference_as_percent_of_the_mean_size": 34.0, "mean_absolute_difference_in_changes_between_members_as_percent_of_their_mean_size": 39.4}, "PBEsol against r²SCAN+rVV10": {"on_each_member's_sign": {"agree": 13, "disagree": 0, "too_close_to_tell": 5}, "on_each_pair's_order": {"agree": 127, "disagree": 16, "too_close_to_tell": 10}, "mean_difference": -0.149, "mean_absolute_difference_as_percent_of_the_mean_size": 28.0, "mean_absolute_difference_in_changes_between_members_as_percent_of_their_mean_size": 27.4}, "rev-vdW-DF2 against r²SCAN+rVV10": {"on_each_member's_sign": {"agree": 13, "disagree": 1, "too_close_to_tell": 4}, "on_each_pair's_order": {"agree": 132, "disagree": 13, "too_close_to_tell": 8}, "mean_difference": -0.141, "mean_absolute_difference_as_percent_of_the_mean_size": 25.3, "mean_absolute_difference_in_changes_between_members_as_percent_of_their_mean_size": 26.4}}}, {"quantity": "binding per atom, against lone adatoms, in eV", "methods_and_checks": ["Slab DFT in our DFT code, on the lowest flat and heaped clusters that a search with learned potentials and DFT found. Each semilocal method relaxed those, and any hybrid's or VASP's values are single points. A positive binding is a gain. One that breaks or much stretches a bond of the slab counts as reacted, and is used only where no other was found, or where most clusters react. A cluster is heaped if an atom sits on top of others, or stands over 1.2 Å above one and clearly further from the slab, so an upright one counts. Any other is called flat, and can be tilted, puckered or even three-dimensional. Either may be a saddle. This method missed our own marks against measurements. In r²SCAN+rVV10, dimers' binding on metals had a median error of 47% (0.09 eV; always guessing the measured median gives 34%), too strong in 6 of 14, with the right sign in 10 of 11 changes over 0.1 eV. Lone atoms' binding, nearly all on metals, had a median error of 26% (0.53 eV; always guessing the measured median gives 15%), too strong in 21 of 26, with the right sign in 48 of 62 changes over 0.1 eV. Whether the flat cluster of six is the lower gave the observed wetting in 50 of 59 pairs, and wrongly said 'wets' in 9 and 'does not wet' in 0, while guessing that metals alone are wetted gets 50. No nitride, silica or passivated face was among these. The search can miss a form's lowest cluster, and the slab, its mesh or a sheet's cell can be too small. A search of twice the effort from another seed, on 25 random pairs whose surface mostly stays intact, ended over 0.1 eV lower for 8 of 129 structures and as much higher for 1 (by at most 1.2 eV, or 11% of that one's binding against free atoms). It found 6 forms that the first hadn't, and missed 3. With a denser mesh (and a metal one layer thicker) or a wider sheet, the binding per atom of 12 clusters of four against free atoms moved by at most 0.09 eV (2%). Heaped less flat moved by at most 0.11 eV (10% of its mean size), but for one case whose new search missed the lowest heap, by 2.0 eV."], "members": [{"member": "Ag", "note": "Its own record lists doubts.", "r²SCAN+rVV10": 1.05, "PBEsol": 1.08, "rev-vdW-DF2": 1.0, "HSE06+D3(BJ)": 1.18}, {"member": "Au", "r²SCAN+rVV10": 1.53, "PBEsol": 1.65, "rev-vdW-DF2": 1.51, "HSE06+D3(BJ)": 1.51}, {"member": "Bi", "note": "Its flat form's atoms differ in height by 1.0 Å, so that form isn't a level layer. Its own record lists doubts.", "r²SCAN+rVV10": 1.28, "PBEsol": 1.52, "rev-vdW-DF2": 1.39, "HSE06+D3(BJ)": 1.21}, {"member": "Co", "note": "In r²SCAN+rVV10 the lone adatom has sunk into the surface, while 6 of the 6 atoms of the cluster that the energies use lie over 1.5 Å higher. So its bindings against lone adatoms include the cost of bringing those up, and don't say how atoms bind when they meet on top of the surface. Its own record lists doubts.", "r²SCAN+rVV10": -0.02, "PBEsol": 0.01, "rev-vdW-DF2": 0.26, "HSE06+D3(BJ)": 0.37}, {"member": "Cu", "note": "Its own record lists doubts.", "r²SCAN+rVV10": 0.77, "PBEsol": 0.65, "rev-vdW-DF2": 0.65, "HSE06+D3(BJ)": 0.95}, {"member": "Fe", "note": "Its flat form's atoms differ in height by 0.9 Å, so that form isn't a level layer. Its own record lists doubts.", "r²SCAN+rVV10": 0.59, "PBEsol": 0.66, "rev-vdW-DF2": 0.62, "HSE06+D3(BJ)": 0.39}, {"member": "In", "note": "Its flat form's atoms differ in height by 0.9 Å, so that form isn't a level layer. Its own record lists doubts.", "r²SCAN+rVV10": -0.43, "PBEsol": -0.44, "rev-vdW-DF2": -0.53, "HSE06+D3(BJ)": -0.23}, {"member": "Ir", "note": "Its own record lists doubts.", "r²SCAN+rVV10": 2.43, "HSE06+D3(BJ)": 2.15}, {"member": "Mg", "note": "Its own record lists doubts.", "r²SCAN+rVV10": -0.28, "PBEsol": -0.37, "rev-vdW-DF2": -0.38, "HSE06+D3(BJ)": 0.24}, {"member": "Mo", "note": "Its own record lists doubts.", "r²SCAN+rVV10": 1.58, "PBEsol": 2.01, "HSE06+D3(BJ)": 1.55}, {"member": "Nb", "note": "A reacted structure lies 0.8 eV lower in r²SCAN+rVV10. Its own record lists doubts.", "r²SCAN+rVV10": 0.73, "HSE06+D3(BJ)": 1.24}, {"member": "Ni", "note": "Its own record lists doubts.", "r²SCAN+rVV10": 0.76, "rev-vdW-DF2": 0.71, "HSE06+D3(BJ)": 0.62}, {"member": "Pd", "note": "Its own record lists doubts.", "r²SCAN+rVV10": 0.99, "PBEsol": 1.1, "rev-vdW-DF2": 0.98, "HSE06+D3(BJ)": 0.73}, {"member": "Pt", "note": "Its own record lists doubts.", "r²SCAN+rVV10": 1.78, "PBEsol": 1.9, "rev-vdW-DF2": 1.71, "HSE06+D3(BJ)": 1.65}, {"member": "Re", "note": "Its own record lists doubts.", "r²SCAN+rVV10": 2.56, "PBEsol": 2.59, "rev-vdW-DF2": 2.38, "HSE06+D3(BJ)": 2.85}, {"member": "Rh", "note": "Its own record lists doubts.", "r²SCAN+rVV10": 1.21, "PBEsol": 1.41, "rev-vdW-DF2": 1.34, "HSE06+D3(BJ)": 0.87}, {"member": "Ru", "note": "Its flat form's atoms differ in height by 0.9 Å, so that form isn't a level layer. Its own record lists doubts.", "r²SCAN+rVV10": 1.87, "PBEsol": 1.95, "rev-vdW-DF2": 1.92, "HSE06+D3(BJ)": 1.39}, {"member": "Sb", "note": "Its own record lists doubts.", "r²SCAN+rVV10": 1.19, "PBEsol": 1.11, "rev-vdW-DF2": 1.04, "HSE06+D3(BJ)": 1.88}, {"member": "Ta", "note": "A reacted structure lies 0.5 eV lower in r²SCAN+rVV10. Its own record lists doubts.", "r²SCAN+rVV10": 1.21, "HSE06+D3(BJ)": 1.41}, {"member": "Ti", "note": "Its flat form's atoms differ in height by 1.4 Å, so that form isn't a level layer. A reacted structure lies 2.4 eV lower in r²SCAN+rVV10. Its own record lists doubts.", "r²SCAN+rVV10": -0.61, "PBEsol": -0.63, "rev-vdW-DF2": -0.64, "HSE06+D3(BJ)": -0.32}, {"member": "W", "note": "Its flat form's atoms differ in height by 1.1 Å, so that form isn't a level layer. Its own record lists doubts.", "r²SCAN+rVV10": 1.96, "PBEsol": 2.16, "rev-vdW-DF2": 1.97, "HSE06+D3(BJ)": 2.37}, {"member": "Zn", "note": "Its flat form's atoms differ in height by 1.2 Å, so that form isn't a level layer. Its own record lists doubts.", "r²SCAN+rVV10": 0.69, "PBEsol": 0.68, "rev-vdW-DF2": 0.34, "HSE06+D3(BJ)": 0.53}]}, {"quantity": "energy per atom over the bulk metal, in eV", "methods_and_checks": ["Slab DFT in our DFT code, on the lowest flat and heaped clusters that a search with learned potentials and DFT found. Each semilocal method relaxed those, and any hybrid's or VASP's values are single points. A positive binding is a gain. One that breaks or much stretches a bond of the slab counts as reacted, and is used only where no other was found, or where most clusters react. A cluster is heaped if an atom sits on top of others, or stands over 1.2 Å above one and clearly further from the slab, so an upright one counts. Any other is called flat, and can be tilted, puckered or even three-dimensional. Either may be a saddle. This method missed our own marks against measurements. In r²SCAN+rVV10, dimers' binding on metals had a median error of 47% (0.09 eV; always guessing the measured median gives 34%), too strong in 6 of 14, with the right sign in 10 of 11 changes over 0.1 eV. Lone atoms' binding, nearly all on metals, had a median error of 26% (0.53 eV; always guessing the measured median gives 15%), too strong in 21 of 26, with the right sign in 48 of 62 changes over 0.1 eV. Whether the flat cluster of six is the lower gave the observed wetting in 50 of 59 pairs, and wrongly said 'wets' in 9 and 'does not wet' in 0, while guessing that metals alone are wetted gets 50. No nitride, silica or passivated face was among these. The search can miss a form's lowest cluster, and the slab, its mesh or a sheet's cell can be too small. A search of twice the effort from another seed, on 25 random pairs whose surface mostly stays intact, ended over 0.1 eV lower for 8 of 129 structures and as much higher for 1 (by at most 1.2 eV, or 11% of that one's binding against free atoms). It found 6 forms that the first hadn't, and missed 3. With a denser mesh (and a metal one layer thicker) or a wider sheet, the binding per atom of 12 clusters of four against free atoms moved by at most 0.09 eV (2%). Heaped less flat moved by at most 0.11 eV (10% of its mean size), but for one case whose new search missed the lowest heap, by 2.0 eV."], "members": [{"member": "Ag", "note": "Its own record lists doubts.", "r²SCAN+rVV10": 1.05, "PBEsol": 1.07, "rev-vdW-DF2": 0.94}, {"member": "Au", "r²SCAN+rVV10": 1.25, "PBEsol": 1.26, "rev-vdW-DF2": 1.1}, {"member": "Co", "note": "Its own record lists doubts.", "r²SCAN+rVV10": 1.54, "PBEsol": 1.73, "rev-vdW-DF2": 1.61}, {"member": "Cu", "note": "Its own record lists doubts.", "r²SCAN+rVV10": 1.26, "PBEsol": 1.28, "rev-vdW-DF2": 1.12}, {"member": "Fe", "note": "Its flat form's atoms differ in height by 0.9 Å, so that form isn't a level layer. Its own record lists doubts.", "r²SCAN+rVV10": 1.47, "PBEsol": 1.64, "rev-vdW-DF2": 1.52}, {"member": "Ir", "note": "Its own record lists doubts.", "r²SCAN+rVV10": 2.48, "PBEsol": 2.55, "rev-vdW-DF2": 2.38}, {"member": "Mg", "note": "Its own record lists doubts.", "r²SCAN+rVV10": -0.38, "PBEsol": -0.25, "rev-vdW-DF2": -0.42}, {"member": "Mo", "note": "Its own record lists doubts.", "r²SCAN+rVV10": 1.98, "PBEsol": 1.94}, {"member": "Nb", "note": "A reacted structure lies 0.8 eV lower in r²SCAN+rVV10. Its own record lists doubts.", "r²SCAN+rVV10": 1.3, "PBEsol": 1.29, "rev-vdW-DF2": 1.25}, {"member": "Ni", "note": "Its own record lists doubts.", "r²SCAN+rVV10": 1.45, "PBEsol": 1.53, "rev-vdW-DF2": 1.42}, {"member": "Pd", "note": "Its own record lists doubts.", "r²SCAN+rVV10": 1.45, "PBEsol": 1.48, "rev-vdW-DF2": 1.37}, {"member": "Pt", "note": "Its own record lists doubts.", "r²SCAN+rVV10": 1.76, "PBEsol": 1.81, "rev-vdW-DF2": 1.67}, {"member": "Re", "note": "Its own record lists doubts.", "r²SCAN+rVV10": 2.65, "PBEsol": 2.59, "rev-vdW-DF2": 2.49}, {"member": "Rh", "note": "Its own record lists doubts.", "r²SCAN+rVV10": 1.93, "PBEsol": 2.06, "rev-vdW-DF2": 1.92}, {"member": "Ru", "note": "Its flat form's atoms differ in height by 0.9 Å, so that form isn't a level layer. Its own record lists doubts.", "r²SCAN+rVV10": 2.22, "PBEsol": 2.29, "rev-vdW-DF2": 2.15}, {"member": "Ta", "note": "A reacted structure lies 0.5 eV lower in r²SCAN+rVV10. Its own record lists doubts.", "r²SCAN+rVV10": 1.59, "PBEsol": 1.52, "rev-vdW-DF2": 1.48}, {"member": "Ti", "note": "Its flat form's atoms differ in height by 1.4 Å, so that form isn't a level layer. A reacted structure lies 2.4 eV lower in r²SCAN+rVV10. Its own record lists doubts.", "r²SCAN+rVV10": 0.25, "PBEsol": 0.28, "rev-vdW-DF2": 0.26}, {"member": "W", "note": "Its flat form's atoms differ in height by 1.1 Å, so that form isn't a level layer. Its own record lists doubts.", "r²SCAN+rVV10": 2.48, "PBEsol": 2.35, "rev-vdW-DF2": 2.26}, {"member": "Zn", "note": "Its flat form's atoms differ in height by 1.2 Å, so that form isn't a level layer. Its own record lists doubts.", "r²SCAN+rVV10": 0.6, "PBEsol": 0.65, "rev-vdW-DF2": 0.48}]}]}